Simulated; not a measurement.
{"series": "Thermal ALD from Cu(acac)2 and Al(N(CH3)2)3 and then H2", "what_changes": "the film or its face", "about": "These values are gathered from the members' own records, and the series may have further members that aren't given here. A pair of members is compared in the methods that have both. The methods disagree on it if two put it in opposite orders, each by more than any stated margin, and it's otherwise too close to tell if one is within that margin. Signs are counted likewise. A percentage is null where the mean size is within the margin. Agreement between methods doesn't show that they're right.", "quantities": [{"quantity": "the lowest temperature at which the precursor by itself goes on depositing its metal, or a carbide, nitride, oxide or phosphide of it, in K", "methods_and_checks": ["Our own mean-field simulations of thermal ALD on one face of the film, every 25 °C from 50 to 650 °C, with rate constants from plane-wave DFT: rev-vdW-DF2's structures and vibrations, and each functional's single points. Doses are 10 Pa of the precursor for 2 s and 100 Pa of each co-reactant for 10 s. optB88-vdW is close kin to rev-vdW-DF2, and RPBE has no dispersion, which can give a molecule a false barrier to landing. The model has only the film's own surface and buries free carbon only where a quantity says so, so it can miss the decomposition that ends a real window. It assumes that by-products never return, so that an uphill cycle can run, that a dose of Si or B limits itself, and that just one layer of a compound film can react in a cycle, and mixes freely. It also assumes that H and a co-reactant's own species don't crowd the precursor's, though in DFT's layers they do. Many windows rest on that, so a note gives rev-vdW-DF2's value with shared crowding where it differs. Each cycle has its own list of steps, whose choice can change a carbon-bearing precursor's growth hundreds of times, and decide whether there is any. A full layer can jam, since a step's products need their whole size in it, which can give a false lack of growth. Growth can be very sensitive to those sizes: making one residue 7% smaller cut one cycle's a hundredfold, and giving fragments that differ only in H their own sizes, in place of one, moved some onsets by over 200 K, in several functionals alike. Growth counts as the film's where it's near its composition, the precursor doesn't go on depositing with its residues, and no one foreign solid stays favoured, with over one atom a nm² of its foreign elements on the face, through all the doses (in unlimited growth, the precursor's) of the last cycle, or of most of the last ones where they swing. One usually is after some dose, so a real film may be impure. Growth doesn't count as self-limited where a longer dose of the precursor, or of a co-reactant with Al or Zn, was found to raise the deposit steeply, to several layers. All four functionals put every checked deposition from a halide, a carbonyl or RuO4 too far uphill, by about half of its enthalpy's mean size, so a lack of growth, or etching, may be false even where they agree. This model missed our pass mark against published processes (70% of each outcome right, and temperatures within 50 K, better than guessing their median and 75% in order). So did an earlier version, whose cases guided its changes. It ran at its own doses, on flat faces, and is fitted to no case, but wasn't built blind to any. Growth counted, self-limited or not, at any temperature that the paper tried, unless one foreign solid stayed favoured. The figures are rev-vdW-DF2's. Its new cases are too few for a pass. Of 6 processes that grew the metal, it grew it in 3, but all of those are just old cases with one more dose. In 6 that grew an oxide or a nitride, it grew no metal, but nothing else either. For 7 precursors, its temperatures of decomposition were a mean 219 K from the published ones (42% of the absolute temperature; +162 K with its sign), or 120 K (23%; +40 K) if their carbon can become graphite, against 85 K for guessing their median. Many of the published ones are only upper bounds, and one is disputed. On the old cases, which are no test of the changes, it grew the metal in 19 of the 24 that did (RPBE in 4, and rev-vdW-DF2 in 2 if every adsorbate crowds every other), and wrongly in 3 of the 11 that didn't. It was off by 78 K (16%; +58 K) in 18 lowest reported temperatures of growth, against 47 K for guessing, and by 267 K (50%; +255 K) in 8 of decomposition, or 126 K (24%; +37 K) with graphite, against 86 K. Temperatures outside 50 to 650 °C count as those ends, and without graphite 9 of the 15 precursors didn't decompose below 650 °C. Most of the processes that grew the metal burn the ligands of Ru, Rh or Ir, and none confirms the model's growth from a chloride, or of a silicide or an aluminide. The model also missed our pass mark on published processes for Co, Cu, Ni, Pt, W and four nitrides, with no silicide or aluminide among them. They were listed beforehand, but the model was then changed after runs on closely related cycles, and a few weren't calculated. In rev-vdW-DF2 it grew the metal in 13 of 15 that did (7 if every adsorbate crowds every other, and 4 in RPBE), though two of those were only a Cu precursor's own decomposition. The count stayed at 13 until more of nitrogen's steps were added, which made it 14, but that came after these results had been seen, so the gain is no test. It grew the metal in just 2 of 12 more that had been set aside as poorer tests. It grew a conducting nitride in 2 of 10 that did, and only from 450 °C. Of 28 that gave an oxide, another nitride or nothing, it wrongly grew the conductor in 11 (4 with that crowding), and nothing in 14. With O₂ or O₃ as the only co-reactant, all 12 processes of Co, Cu, Ni and W really gave oxides, but it gave the metal in 7. It was off by a mean 122 K (23% of the absolute temperature; +89 K with its sign) in 11 lowest reported temperatures of growth, most of all on the nitrides, against 79 K for guessing their median. In 11 temperatures of decomposition, many only bounds and none on Cu or Ni, it was off by 264 K (51%; +264 K), or 135 K (26%; +84 K) with graphite, against 66 K. Those figures count as 650 °C the 2 that didn't grow below that, and the 7 that didn't decompose (1 with graphite)."], "members": [{"member": "η₂-CuAl(001)", "note": "No temperature can be given in rev-vdW-DF2, r²SCAN+rVV10 and optB88-vdW. Any metal from the precursor by itself grows at this compound face's rates, though it would soon cover the face, so such growth may be false. As the precursor lands, a ligand already lets go of much of its hold on the metal, so its binding includes that, and its first barriers aren't those of the whole molecule. Whether a search finds such a form is partly chance, and can make similar precursors' binding differ by over 2 eV. The precursor's carbon has no sink in the model's main runs, so any that stays shuts the face, and limits the growth by assumption. A lack of deposition by the precursor alone, or a window's upper end, is therefore no sign that it's stable. In the other limit, if its carbon can also become graphite with no barrier, which may be too easy, the precursor alone still stops up to 650 °C in rev-vdW-DF2. Other residues, or fragments that don't reach bare C, can still shut the face, so that is no sign of stability either. Near or below the simulated amounts of O*, DFT's layers rebuild the face or react, so their saturation is unsure, and a real face may go on reacting.", "RPBE": 923.0}, {"member": "θ-CuAl₂(001)", "note": "No temperature can be given in rev-vdW-DF2, r²SCAN+rVV10, optB88-vdW and RPBE. As the precursor lands, a ligand already lets go of much of its hold on the metal, so its binding includes that, and its first barriers aren't those of the whole molecule. Whether a search finds such a form is partly chance, and can make similar precursors' binding differ by over 2 eV. The precursor's carbon has no sink in the model's main runs, so any that stays shuts the face, and limits the growth by assumption. A lack of deposition by the precursor alone, or a window's upper end, is therefore no sign that it's stable. In the other limit, if its carbon can also become graphite with no barrier, which may be too easy, the precursor alone still stops up to 650 °C in rev-vdW-DF2. Other residues, or fragments that don't reach bare C, can still shut the face, so that is no sign of stability either. Near or below the simulated amounts of O*, DFT's layers rebuild the face or react, so their saturation is unsure, and a real face may go on reacting."}, {"member": "θ-CuAl₂(101)", "note": "No temperature can be given in r²SCAN+rVV10. With shared crowding, none. Any metal from the precursor by itself grows at this compound face's rates, though it would soon cover the face, so such growth may be false. As the precursor lands, a ligand already lets go of much of its hold on the metal, so its binding includes that, and its first barriers aren't those of the whole molecule. Whether a search finds such a form is partly chance, and can make similar precursors' binding differ by over 2 eV. The precursor's carbon has no sink in the model's main runs, so any that stays shuts the face, and limits the growth by assumption. A lack of deposition by the precursor alone, or a window's upper end, is therefore no sign that it's stable. In the other limit, if its carbon can also become graphite with no barrier, which may be too easy, the precursor alone still stops up to 650 °C in rev-vdW-DF2. Other residues, or fragments that don't reach bare C, can still shut the face, so that is no sign of stability either. Near or below the simulated amounts of Cu* and O*, DFT's layers rebuild the face or react, so their saturation is unsure, and a real face may go on reacting.", "rev-vdW-DF2": 873.0, "optB88-vdW": 898.0, "RPBE": 873.0}]}, {"quantity": "the lowest temperature at which one dose of the precursor by itself leaves a C atom a nm² in broken ligands, in K", "methods_and_checks": ["Our own mean-field simulations of thermal ALD on one face of the film, every 25 °C from 50 to 650 °C, with rate constants from plane-wave DFT: rev-vdW-DF2's structures and vibrations, and each functional's single points. Doses are 10 Pa of the precursor for 2 s and 100 Pa of each co-reactant for 10 s. optB88-vdW is close kin to rev-vdW-DF2, and RPBE has no dispersion, which can give a molecule a false barrier to landing. The model has only the film's own surface and buries free carbon only where a quantity says so, so it can miss the decomposition that ends a real window. It assumes that by-products never return, so that an uphill cycle can run, that a dose of Si or B limits itself, and that just one layer of a compound film can react in a cycle, and mixes freely. It also assumes that H and a co-reactant's own species don't crowd the precursor's, though in DFT's layers they do. Many windows rest on that, so a note gives rev-vdW-DF2's value with shared crowding where it differs. Each cycle has its own list of steps, whose choice can change a carbon-bearing precursor's growth hundreds of times, and decide whether there is any. A full layer can jam, since a step's products need their whole size in it, which can give a false lack of growth. Growth can be very sensitive to those sizes: making one residue 7% smaller cut one cycle's a hundredfold, and giving fragments that differ only in H their own sizes, in place of one, moved some onsets by over 200 K, in several functionals alike. Growth counts as the film's where it's near its composition, the precursor doesn't go on depositing with its residues, and no one foreign solid stays favoured, with over one atom a nm² of its foreign elements on the face, through all the doses (in unlimited growth, the precursor's) of the last cycle, or of most of the last ones where they swing. One usually is after some dose, so a real film may be impure. Growth doesn't count as self-limited where a longer dose of the precursor, or of a co-reactant with Al or Zn, was found to raise the deposit steeply, to several layers. All four functionals put every checked deposition from a halide, a carbonyl or RuO4 too far uphill, by about half of its enthalpy's mean size, so a lack of growth, or etching, may be false even where they agree. This model missed our pass mark against published processes (70% of each outcome right, and temperatures within 50 K, better than guessing their median and 75% in order). So did an earlier version, whose cases guided its changes. It ran at its own doses, on flat faces, and is fitted to no case, but wasn't built blind to any. Growth counted, self-limited or not, at any temperature that the paper tried, unless one foreign solid stayed favoured. The figures are rev-vdW-DF2's. Its new cases are too few for a pass. Of 6 processes that grew the metal, it grew it in 3, but all of those are just old cases with one more dose. In 6 that grew an oxide or a nitride, it grew no metal, but nothing else either. For 7 precursors, its temperatures of decomposition were a mean 219 K from the published ones (42% of the absolute temperature; +162 K with its sign), or 120 K (23%; +40 K) if their carbon can become graphite, against 85 K for guessing their median. Many of the published ones are only upper bounds, and one is disputed. On the old cases, which are no test of the changes, it grew the metal in 19 of the 24 that did (RPBE in 4, and rev-vdW-DF2 in 2 if every adsorbate crowds every other), and wrongly in 3 of the 11 that didn't. It was off by 78 K (16%; +58 K) in 18 lowest reported temperatures of growth, against 47 K for guessing, and by 267 K (50%; +255 K) in 8 of decomposition, or 126 K (24%; +37 K) with graphite, against 86 K. Temperatures outside 50 to 650 °C count as those ends, and without graphite 9 of the 15 precursors didn't decompose below 650 °C. Most of the processes that grew the metal burn the ligands of Ru, Rh or Ir, and none confirms the model's growth from a chloride, or of a silicide or an aluminide. The model also missed our pass mark on published processes for Co, Cu, Ni, Pt, W and four nitrides, with no silicide or aluminide among them. They were listed beforehand, but the model was then changed after runs on closely related cycles, and a few weren't calculated. In rev-vdW-DF2 it grew the metal in 13 of 15 that did (7 if every adsorbate crowds every other, and 4 in RPBE), though two of those were only a Cu precursor's own decomposition. The count stayed at 13 until more of nitrogen's steps were added, which made it 14, but that came after these results had been seen, so the gain is no test. It grew the metal in just 2 of 12 more that had been set aside as poorer tests. It grew a conducting nitride in 2 of 10 that did, and only from 450 °C. Of 28 that gave an oxide, another nitride or nothing, it wrongly grew the conductor in 11 (4 with that crowding), and nothing in 14. With O₂ or O₃ as the only co-reactant, all 12 processes of Co, Cu, Ni and W really gave oxides, but it gave the metal in 7. It was off by a mean 122 K (23% of the absolute temperature; +89 K with its sign) in 11 lowest reported temperatures of growth, most of all on the nitrides, against 79 K for guessing their median. In 11 temperatures of decomposition, many only bounds and none on Cu or Ni, it was off by 264 K (51%; +264 K), or 135 K (26%; +84 K) with graphite, against 66 K. Those figures count as 650 °C the 2 that didn't grow below that, and the 7 that didn't decompose (1 with graphite)."], "members": [{"member": "η₂-CuAl(001)", "note": "Perhaps lower in rev-vdW-DF2, r²SCAN+rVV10, optB88-vdW and RPBE. Any metal from the precursor by itself grows at this compound face's rates, though it would soon cover the face, so such growth may be false. As the precursor lands, a ligand already lets go of much of its hold on the metal, so its binding includes that, and its first barriers aren't those of the whole molecule. Whether a search finds such a form is partly chance, and can make similar precursors' binding differ by over 2 eV. The precursor's carbon has no sink in the model's main runs, so any that stays shuts the face, and limits the growth by assumption. A lack of deposition by the precursor alone, or a window's upper end, is therefore no sign that it's stable. In the other limit, if its carbon can also become graphite with no barrier, which may be too easy, the precursor alone still stops up to 650 °C in rev-vdW-DF2. Other residues, or fragments that don't reach bare C, can still shut the face, so that is no sign of stability either. Near or below the simulated amounts of O*, DFT's layers rebuild the face or react, so their saturation is unsure, and a real face may go on reacting.", "rev-vdW-DF2": 323.0, "r²SCAN+rVV10": 323.0, "optB88-vdW": 323.0, "RPBE": 323.0}, {"member": "θ-CuAl₂(001)", "note": "Perhaps lower in rev-vdW-DF2, r²SCAN+rVV10, optB88-vdW and RPBE. As the precursor lands, a ligand already lets go of much of its hold on the metal, so its binding includes that, and its first barriers aren't those of the whole molecule. Whether a search finds such a form is partly chance, and can make similar precursors' binding differ by over 2 eV. The precursor's carbon has no sink in the model's main runs, so any that stays shuts the face, and limits the growth by assumption. A lack of deposition by the precursor alone, or a window's upper end, is therefore no sign that it's stable. In the other limit, if its carbon can also become graphite with no barrier, which may be too easy, the precursor alone still stops up to 650 °C in rev-vdW-DF2. Other residues, or fragments that don't reach bare C, can still shut the face, so that is no sign of stability either. Near or below the simulated amounts of O*, DFT's layers rebuild the face or react, so their saturation is unsure, and a real face may go on reacting.", "rev-vdW-DF2": 323.0, "r²SCAN+rVV10": 323.0, "optB88-vdW": 323.0, "RPBE": 323.0}, {"member": "θ-CuAl₂(101)", "note": "Perhaps lower in rev-vdW-DF2, r²SCAN+rVV10 and optB88-vdW. Any metal from the precursor by itself grows at this compound face's rates, though it would soon cover the face, so such growth may be false. As the precursor lands, a ligand already lets go of much of its hold on the metal, so its binding includes that, and its first barriers aren't those of the whole molecule. Whether a search finds such a form is partly chance, and can make similar precursors' binding differ by over 2 eV. The precursor's carbon has no sink in the model's main runs, so any that stays shuts the face, and limits the growth by assumption. A lack of deposition by the precursor alone, or a window's upper end, is therefore no sign that it's stable. In the other limit, if its carbon can also become graphite with no barrier, which may be too easy, the precursor alone still stops up to 650 °C in rev-vdW-DF2. Other residues, or fragments that don't reach bare C, can still shut the face, so that is no sign of stability either. Near or below the simulated amounts of Cu* and O*, DFT's layers rebuild the face or react, so their saturation is unsure, and a real face may go on reacting.", "rev-vdW-DF2": 323.0, "r²SCAN+rVV10": 323.0, "optB88-vdW": 323.0, "RPBE": 373.0}], "agreement": {"margin": 25.0, "all methods but RPBE": {"on_each_member's_sign": {"agree": 3, "disagree": 0}, "on_each_pair's_order": {"agree": 0, "disagree": 0, "too_close_to_tell": 3}}, "all methods": {"on_each_member's_sign": {"agree": 3, "disagree": 0}, "on_each_pair's_order": {"agree": 0, "disagree": 0, "too_close_to_tell": 3}}, "r²SCAN+rVV10 against rev-vdW-DF2": {"on_each_member's_sign": {"agree": 3, "disagree": 0}, "on_each_pair's_order": {"agree": 0, "disagree": 0, "too_close_to_tell": 3}, "mean_difference": 0.0, "mean_absolute_difference_as_percent_of_the_mean_size": 0.0, "mean_absolute_difference_in_changes_between_members_as_percent_of_their_mean_size": null}, "optB88-vdW against rev-vdW-DF2": {"on_each_member's_sign": {"agree": 3, "disagree": 0}, "on_each_pair's_order": {"agree": 0, "disagree": 0, "too_close_to_tell": 3}, "mean_difference": 0.0, "mean_absolute_difference_as_percent_of_the_mean_size": 0.0, "mean_absolute_difference_in_changes_between_members_as_percent_of_their_mean_size": null}, "RPBE against rev-vdW-DF2": {"on_each_member's_sign": {"agree": 3, "disagree": 0}, "on_each_pair's_order": {"agree": 0, "disagree": 0, "too_close_to_tell": 3}, "mean_difference": 16.7, "mean_absolute_difference_as_percent_of_the_mean_size": 5.2, "mean_absolute_difference_in_changes_between_members_as_percent_of_their_mean_size": null}}}, {"quantity": "the width of the film's window of self-limited growth up to 400 °C, in K (25 for each temperature in it)", "methods_and_checks": ["Our own mean-field simulations of thermal ALD on one face of the film, every 25 °C from 50 to 650 °C, with rate constants from plane-wave DFT: rev-vdW-DF2's structures and vibrations, and each functional's single points. Doses are 10 Pa of the precursor for 2 s and 100 Pa of each co-reactant for 10 s. optB88-vdW is close kin to rev-vdW-DF2, and RPBE has no dispersion, which can give a molecule a false barrier to landing. The model has only the film's own surface and buries free carbon only where a quantity says so, so it can miss the decomposition that ends a real window. It assumes that by-products never return, so that an uphill cycle can run, that a dose of Si or B limits itself, and that just one layer of a compound film can react in a cycle, and mixes freely. It also assumes that H and a co-reactant's own species don't crowd the precursor's, though in DFT's layers they do. Many windows rest on that, so a note gives rev-vdW-DF2's value with shared crowding where it differs. Each cycle has its own list of steps, whose choice can change a carbon-bearing precursor's growth hundreds of times, and decide whether there is any. A full layer can jam, since a step's products need their whole size in it, which can give a false lack of growth. Growth can be very sensitive to those sizes: making one residue 7% smaller cut one cycle's a hundredfold, and giving fragments that differ only in H their own sizes, in place of one, moved some onsets by over 200 K, in several functionals alike. Growth counts as the film's where it's near its composition, the precursor doesn't go on depositing with its residues, and no one foreign solid stays favoured, with over one atom a nm² of its foreign elements on the face, through all the doses (in unlimited growth, the precursor's) of the last cycle, or of most of the last ones where they swing. One usually is after some dose, so a real film may be impure. Growth doesn't count as self-limited where a longer dose of the precursor, or of a co-reactant with Al or Zn, was found to raise the deposit steeply, to several layers. All four functionals put every checked deposition from a halide, a carbonyl or RuO4 too far uphill, by about half of its enthalpy's mean size, so a lack of growth, or etching, may be false even where they agree. This model missed our pass mark against published processes (70% of each outcome right, and temperatures within 50 K, better than guessing their median and 75% in order). So did an earlier version, whose cases guided its changes. It ran at its own doses, on flat faces, and is fitted to no case, but wasn't built blind to any. Growth counted, self-limited or not, at any temperature that the paper tried, unless one foreign solid stayed favoured. The figures are rev-vdW-DF2's. Its new cases are too few for a pass. Of 6 processes that grew the metal, it grew it in 3, but all of those are just old cases with one more dose. In 6 that grew an oxide or a nitride, it grew no metal, but nothing else either. For 7 precursors, its temperatures of decomposition were a mean 219 K from the published ones (42% of the absolute temperature; +162 K with its sign), or 120 K (23%; +40 K) if their carbon can become graphite, against 85 K for guessing their median. Many of the published ones are only upper bounds, and one is disputed. On the old cases, which are no test of the changes, it grew the metal in 19 of the 24 that did (RPBE in 4, and rev-vdW-DF2 in 2 if every adsorbate crowds every other), and wrongly in 3 of the 11 that didn't. It was off by 78 K (16%; +58 K) in 18 lowest reported temperatures of growth, against 47 K for guessing, and by 267 K (50%; +255 K) in 8 of decomposition, or 126 K (24%; +37 K) with graphite, against 86 K. Temperatures outside 50 to 650 °C count as those ends, and without graphite 9 of the 15 precursors didn't decompose below 650 °C. Most of the processes that grew the metal burn the ligands of Ru, Rh or Ir, and none confirms the model's growth from a chloride, or of a silicide or an aluminide. The model also missed our pass mark on published processes for Co, Cu, Ni, Pt, W and four nitrides, with no silicide or aluminide among them. They were listed beforehand, but the model was then changed after runs on closely related cycles, and a few weren't calculated. In rev-vdW-DF2 it grew the metal in 13 of 15 that did (7 if every adsorbate crowds every other, and 4 in RPBE), though two of those were only a Cu precursor's own decomposition. The count stayed at 13 until more of nitrogen's steps were added, which made it 14, but that came after these results had been seen, so the gain is no test. It grew the metal in just 2 of 12 more that had been set aside as poorer tests. It grew a conducting nitride in 2 of 10 that did, and only from 450 °C. Of 28 that gave an oxide, another nitride or nothing, it wrongly grew the conductor in 11 (4 with that crowding), and nothing in 14. With O₂ or O₃ as the only co-reactant, all 12 processes of Co, Cu, Ni and W really gave oxides, but it gave the metal in 7. It was off by a mean 122 K (23% of the absolute temperature; +89 K with its sign) in 11 lowest reported temperatures of growth, most of all on the nitrides, against 79 K for guessing their median. In 11 temperatures of decomposition, many only bounds and none on Cu or Ni, it was off by 264 K (51%; +264 K), or 135 K (26%; +84 K) with graphite, against 66 K. Those figures count as 650 °C the 2 that didn't grow below that, and the 7 that didn't decompose (1 with graphite)."], "members": [{"member": "η₂-CuAl(001)", "note": "Any metal from the precursor by itself grows at this compound face's rates, though it would soon cover the face, so such growth may be false. As the precursor lands, a ligand already lets go of much of its hold on the metal, so its binding includes that, and its first barriers aren't those of the whole molecule. Whether a search finds such a form is partly chance, and can make similar precursors' binding differ by over 2 eV. The precursor's carbon has no sink in the model's main runs, so any that stays shuts the face, and limits the growth by assumption. A lack of deposition by the precursor alone, or a window's upper end, is therefore no sign that it's stable. In the other limit, if its carbon can also become graphite with no barrier, which may be too easy, the precursor alone still stops up to 650 °C in rev-vdW-DF2. Other residues, or fragments that don't reach bare C, can still shut the face, so that is no sign of stability either. At 275 °C in r²SCAN+rVV10 the cycles don't settle, but swing, and their mean is given. Such swings need the model's uniform layer, and may not be real. Near or below the simulated amounts of O*, DFT's layers rebuild the face or react, so their saturation is unsure, and a real face may go on reacting.", "rev-vdW-DF2": 0.0, "r²SCAN+rVV10": 0.0, "optB88-vdW": 0.0, "RPBE": 0.0}, {"member": "θ-CuAl₂(001)", "note": "As the precursor lands, a ligand already lets go of much of its hold on the metal, so its binding includes that, and its first barriers aren't those of the whole molecule. Whether a search finds such a form is partly chance, and can make similar precursors' binding differ by over 2 eV. The precursor's carbon has no sink in the model's main runs, so any that stays shuts the face, and limits the growth by assumption. A lack of deposition by the precursor alone, or a window's upper end, is therefore no sign that it's stable. In the other limit, if its carbon can also become graphite with no barrier, which may be too easy, the precursor alone still stops up to 650 °C in rev-vdW-DF2. Other residues, or fragments that don't reach bare C, can still shut the face, so that is no sign of stability either. Near or below the simulated amounts of O*, DFT's layers rebuild the face or react, so their saturation is unsure, and a real face may go on reacting.", "rev-vdW-DF2": 0.0, "r²SCAN+rVV10": 0.0, "optB88-vdW": 0.0, "RPBE": 0.0}, {"member": "θ-CuAl₂(101)", "note": "Any metal from the precursor by itself grows at this compound face's rates, though it would soon cover the face, so such growth may be false. As the precursor lands, a ligand already lets go of much of its hold on the metal, so its binding includes that, and its first barriers aren't those of the whole molecule. Whether a search finds such a form is partly chance, and can make similar precursors' binding differ by over 2 eV. The precursor's carbon has no sink in the model's main runs, so any that stays shuts the face, and limits the growth by assumption. A lack of deposition by the precursor alone, or a window's upper end, is therefore no sign that it's stable. In the other limit, if its carbon can also become graphite with no barrier, which may be too easy, the precursor alone still stops up to 650 °C in rev-vdW-DF2. Other residues, or fragments that don't reach bare C, can still shut the face, so that is no sign of stability either. At 275 °C in RPBE the cycles don't settle, but swing, and their mean is given. Such swings need the model's uniform layer, and may not be real. Near or below the simulated amounts of Cu* and O*, DFT's layers rebuild the face or react, so their saturation is unsure, and a real face may go on reacting.", "rev-vdW-DF2": 0.0, "r²SCAN+rVV10": 0.0, "optB88-vdW": 0.0, "RPBE": 0.0}], "agreement": {"margin": 25.0, "all methods but RPBE": {"on_each_member's_sign": {"agree": 0, "disagree": 0, "too_close_to_tell": 3}, "on_each_pair's_order": {"agree": 0, "disagree": 0, "too_close_to_tell": 3}}, "all methods": {"on_each_member's_sign": {"agree": 0, "disagree": 0, "too_close_to_tell": 3}, "on_each_pair's_order": {"agree": 0, "disagree": 0, "too_close_to_tell": 3}}, "r²SCAN+rVV10 against rev-vdW-DF2": {"on_each_member's_sign": {"agree": 0, "disagree": 0, "too_close_to_tell": 3}, "on_each_pair's_order": {"agree": 0, "disagree": 0, "too_close_to_tell": 3}, "mean_difference": 0.0, "mean_absolute_difference_as_percent_of_the_mean_size": null, "mean_absolute_difference_in_changes_between_members_as_percent_of_their_mean_size": null}, "optB88-vdW against rev-vdW-DF2": {"on_each_member's_sign": {"agree": 0, "disagree": 0, "too_close_to_tell": 3}, "on_each_pair's_order": {"agree": 0, "disagree": 0, "too_close_to_tell": 3}, "mean_difference": 0.0, "mean_absolute_difference_as_percent_of_the_mean_size": null, "mean_absolute_difference_in_changes_between_members_as_percent_of_their_mean_size": null}, "RPBE against rev-vdW-DF2": {"on_each_member's_sign": {"agree": 0, "disagree": 0, "too_close_to_tell": 3}, "on_each_pair's_order": {"agree": 0, "disagree": 0, "too_close_to_tell": 3}, "mean_difference": 0.0, "mean_absolute_difference_as_percent_of_the_mean_size": null, "mean_absolute_difference_in_changes_between_members_as_percent_of_their_mean_size": null}}}]}